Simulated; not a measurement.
{"material": "One layer of H-WTe₂ on one polar layer of CuInP₂S₆, in both of its polarities", "series": ["One layer of a semiconductor on one of CuInP₂S₆: the semiconductor, and with it the polar layer's strain changes", "One layer of H-WTe₂ on one polar layer: the polar layer, and with it that layer's strain changes"], "method": "Plane-wave PAW DFT in VASP, with static nuclei and a dipole correction, for a free-standing stack. It's relaxed in r²SCAN+rVV10 at 600 eV and 6×6 k-points, and again in each of rev-vdW-DF2 and optB86b-vdW, on that method's own lattice. The cell has √3×√3 of the semiconductor, on its own lattice, over 1×1 of the polar layer, which is strained to fit it. Their lattices are 30° apart. HSE06-D3(BJ) gives single points on the r²SCAN+rVV10 structures, at 450 eV and 3×3 k-points. Levels are generalised Kohn–Sham ones, on the mesh and the lines of symmetry, or for HSE06 on its mesh and at the main method's edges and valleys. Spin–orbit coupling is left out unless it's named, and starts with spin were tried in r²SCAN+rVV10. Each layer's type of structure is assumed, and it may never have been made in that form. In each polarity, every registry in which the layers share a threefold axis was roughly relaxed in rev-vdW-DF2, with the semiconductor as it is and turned by 60°, and all methods take the lowest. No lower symmetry was tried. Where the gap is small in rev-vdW-DF2 with spin–orbit coupling, the levels, the step and any moved electrons are from a single point with a smearing of 0.01 eV, in place of 0.05. The FFT grids are set by hand, so that compared runs share them, and VASP warns wherever one is under its accurate size.", "definitions": "The binding energy is against the layers alone on the same lattice, per area of one interface, and a spacing is between the facing planes of atoms. The potential's step is the electrostatic potential in the vacuum above less that below, and so is positive where the dipole points up. An electron's vacuum level is that much higher below than above. The polarisation is the dipole per area, which is ε₀ times the step. The moved electrons are those that cross the middle of a gap as the layers are put together. A layer's edge is its highest filled or lowest empty state that lies mostly on its atoms, and is null if under 70% of that state does, if it may be a nearly free state, if the filled and empty bands cross, or if none was among the calculated bands.", "known_errors": ["These junctions weren't checked against measurements. The polar layer's strain moves its band edges, and a real junction would have a moiré in its place.", "These methods' gaps, HSE06's included, are usually under a free layer's quasiparticle gap, so they can close the gap, and move charge across it, where a real junction wouldn't."], "doubts": ["Some of these results are doubtful; see the notes after them."], "layers_from_the_bottom": [{"layer": "CuInP₂S₆", "structure": "of CuInP₂S₆'s type", "r²SCAN+rVV10": {"own_lattice_constant_A": 6.087, "strain_percent": 0.76, "size_of_its_own_step_V": 0.488}}, {"layer": "H-WTe₂", "structure": "trigonal prismatic (H)", "r²SCAN+rVV10": {"own_lattice_constant_A": 3.541, "strain_percent": 0.0, "size_of_its_own_step_V": 0.0}}], "polarities": {"its dipole towards the semiconductor, which lies on its side with the Cu": {"binding_energy_meV_per_A2": {"r²SCAN+rVV10": 20.19}, "spacing_A": {"r²SCAN+rVV10": 3.37, "rev-vdW-DF2": 3.29, "optB86b-vdW": 3.3}, "potential's_step_V": {"r²SCAN+rVV10": 0.619, "rev-vdW-DF2": 0.582, "optB86b-vdW": 0.574, "HSE06-D3(BJ)": 0.625}, "electrons_moved_up_to_the_semiconductor_1e12_per_cm2": {"r²SCAN+rVV10": [-2.66]}, "gap_eV": {"r²SCAN+rVV10": 1.059, "rev-vdW-DF2": 0.769, "rev-vdW-DF2 with spin–orbit coupling": 0.512, "optB86b-vdW": 0.776, "HSE06": 1.416}, "valence_and_conduction_edges_against_the_vacuum_above_eV": {"r²SCAN+rVV10": [-4.888, -3.829], "rev-vdW-DF2": [-4.918, -4.149], "rev-vdW-DF2 with spin–orbit coupling": [-4.647, -4.135], "optB86b-vdW": [-4.867, -4.091], "HSE06": [-5.017, -3.602]}, "their_places_in_the_common_cell's_folded_zone": {"r²SCAN+rVV10": ["Γ, with 0% and 100% on the layers from the bottom", "Γ, with 94% and 6% on the layers from the bottom"], "rev-vdW-DF2 with spin–orbit coupling": ["Γ, with 1% and 99% on the layers from the bottom", "Γ, with 90% and 10% on the layers from the bottom"], "HSE06": ["Γ, with 0% and 100% on the layers from the bottom", "Γ, with 95% and 5% on the layers from the bottom"]}, "alignment": {"r²SCAN+rVV10": "staggered, with the valence edge on the semiconductor and the conduction edge on the polar layer", "rev-vdW-DF2": "staggered, with the valence edge on the semiconductor and the conduction edge on the polar layer", "rev-vdW-DF2 with spin–orbit coupling": "staggered, with the valence edge on the semiconductor and the conduction edge on the polar layer", "optB86b-vdW": "staggered, with the valence edge on the semiconductor and the conduction edge on the polar layer", "HSE06": "staggered, with the valence edge on the semiconductor and the conduction edge on the polar layer"}, "semiconductor's_valence_and_conduction_edges_over_the_polar_layer's_eV": {"r²SCAN+rVV10": [1.115, 0.119], "rev-vdW-DF2": [1.017, 0.366], "rev-vdW-DF2 with spin–orbit coupling": [1.252, 0.297], "optB86b-vdW": [1.03, 0.369], "HSE06": [1.476, 0.081]}, "semiconductor's_edges_against_the_vacuum_below_the_polar_layer_eV": {"r²SCAN+rVV10": [-5.507, -4.33], "rev-vdW-DF2": [-5.5, -4.366], "rev-vdW-DF2 with spin–orbit coupling": [-5.241, -4.433], "optB86b-vdW": [-5.441, -4.295], "HSE06": [-5.642, -4.145]}}, "its dipole away from the semiconductor, which lies on its side without the Cu": {"binding_energy_meV_per_A2": {"r²SCAN+rVV10": 18.26}, "spacing_A": {"r²SCAN+rVV10": 3.39, "rev-vdW-DF2": 3.29, "optB86b-vdW": 3.29}, "potential's_step_V": {"r²SCAN+rVV10": -0.441, "rev-vdW-DF2": -0.294, "optB86b-vdW": -0.3, "HSE06-D3(BJ)": -0.466}, "electrons_moved_up_to_the_semiconductor_1e12_per_cm2": {"r²SCAN+rVV10": [-1.57]}, "gap_eV": {"r²SCAN+rVV10": 0.436, "HSE06": 0.765}, "valence_and_conduction_edges_against_the_vacuum_above_eV": {"r²SCAN+rVV10": [-4.888, -4.452], "HSE06": [-5.016, -4.251]}, "their_places_in_the_common_cell's_folded_zone": {"r²SCAN+rVV10": ["Γ, with 1% and 99% on the layers from the bottom", "Γ, with 93% and 7% on the layers from the bottom"], "rev-vdW-DF2 with spin–orbit coupling": ["Γ, with 26% and 74% on the layers from the bottom", "Γ, with 63% and 37% on the layers from the bottom"], "HSE06": ["Γ, with 0% and 100% on the layers from the bottom", "Γ, with 95% and 5% on the layers from the bottom"]}, "alignment": {"r²SCAN+rVV10": "staggered, with the valence edge on the semiconductor and the conduction edge on the polar layer", "rev-vdW-DF2": "staggered, with the valence edge on the semiconductor and the conduction edge on the polar layer", "rev-vdW-DF2 with spin–orbit coupling": "mixed, with the valence edge on the semiconductor and the conduction edge on both", "optB86b-vdW": "staggered, with the valence edge on the semiconductor and the conduction edge on the polar layer", "HSE06": "staggered, with the valence edge on the semiconductor and the conduction edge on the polar layer"}, "semiconductor's_valence_and_conduction_edges_over_the_polar_layer's_eV": {"r²SCAN+rVV10": [1.608, 0.743], "rev-vdW-DF2": [1.395, 0.883], "rev-vdW-DF2 with spin–orbit coupling": [1.529, null], "optB86b-vdW": [1.405, 0.88], "HSE06": [2.064, 0.733]}, "semiconductor's_edges_against_the_vacuum_below_the_polar_layer_eV": {"r²SCAN+rVV10": [-4.447, -3.268], "rev-vdW-DF2": [-4.629, -3.486], "rev-vdW-DF2 with spin–orbit coupling": [-4.474, -3.629], "optB86b-vdW": [-4.572, -3.419], "HSE06": [-4.55, -3.052]}}}, "changes_as_the_dipole_turns_towards_the_semiconductor": {"energy_meV_per_A2": {"r²SCAN+rVV10": -1.93, "rev-vdW-DF2": -1.36, "optB86b-vdW": -1.34}, "methods_agree_on_the_lower_polarity": "yes", "potential's_step_V": {"r²SCAN+rVV10": 1.06, "rev-vdW-DF2": 0.876, "optB86b-vdW": 0.874, "HSE06-D3(BJ)": 1.091}, "mean_electrostatic_potential_at_the_semiconductor's_atoms_over_the_polar_layer's_V": {"r²SCAN+rVV10": 0.578, "rev-vdW-DF2": 0.467, "rev-vdW-DF2 with spin–orbit coupling": 0.401, "optB86b-vdW": 0.463, "HSE06": 0.6}, "semiconductor's_valence_edge_over_the_polar_layer's_eV": {"r²SCAN+rVV10": -0.493, "rev-vdW-DF2": -0.378, "rev-vdW-DF2 with spin–orbit coupling": -0.276, "optB86b-vdW": -0.376, "HSE06": -0.588, "methods_agree_on_the_sign": "yes"}, "semiconductor's_conduction_edge_over_the_polar_layer's_eV": {"r²SCAN+rVV10": -0.625, "rev-vdW-DF2": -0.517, "optB86b-vdW": -0.511, "HSE06": -0.652, "methods_agree_on_the_sign": "yes"}}, "r²SCAN+rVV10_structure_with_the_dipole_towards_the_semiconductor": {"cell_A": [[5.3111, -3.0664, 0.0], [5.3111, 3.0664, 0.0], [0.0, 0.0, 25.0]], "fractional_positions": {"Cu": "0.0000 0.0000 0.4219", "In": "0.3333 0.3333 0.3496", "P": "0.6667 0.6667 0.4031; 0.6667 0.6667 0.3139", "S": "0.6379 0.0011 0.4271; 0.3416 0.9766 0.2931; 0.3610 0.6379 0.4271; 0.6818 0.3416 0.2931; 0.0011 0.3610 0.4271; 0.9766 0.6818 0.2931", "Te": "0.0000 0.0000 0.5622; 0.0000 0.0000 0.7063; 0.3333 0.3333 0.5621; 0.3333 0.3333 0.7065; 0.6667 0.6667 0.5627; 0.6667 0.6667 0.7061", "W": "0.6658 0.0014 0.6343; 0.0014 0.3328 0.6343; 0.3328 0.6658 0.6343"}}, "notes_on_the_results": {"doubts": ["In rev-vdW-DF2 with spin–orbit coupling the gap with the dipole away from the semiconductor is under 0.15 eV, or closed (bands that overlap can show as a negative gap, or as a small positive one). So small a gap is rough, since the k-mesh and the smearing can move it by a few hundredths of an eV or more."]}, "run_times": ["r²SCAN+rVV10 relaxation in VASP, 2 runs (3 atoms): 51 to 112 s each on 8 vCPUs (AMD EPYC).", "r²SCAN+rVV10 relaxation in VASP, 3 runs (10 atoms): 781 to 1,347 s each on 16 vCPUs (AMD EPYC).", "rev-vdW-DF2 relaxation in VASP, 3 runs (3 to 10 atoms): 80 to 814 s each on 8 vCPUs (AMD EPYC, Intel Xeon).", "rev-vdW-DF2 relaxation in VASP, 14 runs (19 atoms): 333 to 1,360 s each on 16 vCPUs (AMD EPYC, Intel Xeon).", "r²SCAN+rVV10 relaxation in VASP, 2 runs (19 atoms): 1,235 to 2,094 s each on 32 vCPUs (AMD EPYC).", "r²SCAN+rVV10 single point and bands in VASP, 2 runs (19 atoms): 682 to 1,384 s each on 32 vCPUs (AMD EPYC).", "r²SCAN+rVV10 single points in VASP (9 atoms): 447 s on 16 vCPUs (AMD EPYC).", "rev-vdW-DF2 single point and bands in VASP, 2 runs (19 atoms): 1,154 to 1,188 s each on 32 vCPUs (AMD EPYC, Intel Xeon).", "rev-vdW-DF2 single point and bands with spin–orbit coupling in VASP, 3 runs (19 atoms): 2,906 to 5,463 s each on 32 vCPUs (AMD EPYC).", "rev-vdW-DF2 single points in VASP (9 atoms): 220 s on 8 vCPUs (AMD EPYC).", "optB86b-vdW relaxation in VASP, 3 runs (3 to 10 atoms): 100 to 834 s each on 8 vCPUs (AMD EPYC, Intel Xeon).", "optB86b-vdW relaxation in VASP, 2 runs (19 atoms): 463 to 1,826 s each on 16 vCPUs (AMD EPYC).", "optB86b-vdW single point and bands in VASP, 2 runs (19 atoms): 525 to 541 s each on 32 vCPUs (AMD EPYC).", "optB86b-vdW single points in VASP (9 atoms): 217 s on 8 vCPUs (AMD EPYC).", "r²SCAN+rVV10 single points with spin in VASP, 2 runs (19 atoms): 1,365 to 1,619 s each on 32 vCPUs (AMD EPYC).", "r²SCAN+rVV10 single points of the layers, together and alone, in VASP, 2 runs (19 atoms): 484 to 553 s each on 32 vCPUs (AMD EPYC).", "HSE06-D3(BJ) single point in VASP, 2 runs (19 atoms): 658 to 1,066 s each on 32 vCPUs (AMD EPYC)."]}